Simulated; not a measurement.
{"formula": "La3AuSiS7", "space_group": "P6_3", "property": "surface energy and band edges", "of": {"face": "(1 0 -1 1)", "terminations": ["S, with half a plane of S at 0.82 Å, La at 1.21 Å and SiS at 1.77 Å beneath it as cut", "S, with half a plane of S at 0.43 Å, Au at 0.92 Å and La at 1.41 Å beneath it as cut"]}, "method": {"name": "r²SCAN on a slab", "program": "dft"}, "notes": ["The cut isn't flat, but goes round some atoms.", "The cut breaks 15.1 La–S (2.92 to 3.15 Å) bonds per nm², besides 0.9 Au–Au (2.94 Å) and 0.9 La–Au (3.30 Å) contacts, for the two new faces together.", "The slab's two sides differ, so its energy and stress are their means, and any pair of numbers is in the order of the terminations.", "The slab is bare and stoichiometric. A learned potential (PET-OMat) chose its cut.", "The values leave out spin–orbit coupling.", "The remaining notes are on the crystal's structure and ground state.", "The gap in r²SCAN is typically 20 to 30% too narrow, by our tests.", "With spin–orbit coupling a gap in r²SCAN is usually too narrow, so it needn't be nearer the real one than the gap without."], "caution": "Some of these results are doubtful; see the notes after them.", "values": {"mean_surface_energy_J_per_m2": null, "ionisation_energy_eV": null, "electron_affinity_eV": null}, "structure": {"cell": {"a": 10.446, "c": 5.874}, "sites": [["La", "6c", 0.1219, 0.3585, 0], ["Au", "2a", 0, 0, 0.0223], ["Si", "2b", "1/3", "2/3", 0.4115], ["S", "2b", "1/3", "2/3", 0.7702], ["S", "6c", 0.0879, 0.2636, 0.512], ["S", "6c", 0.1183, 0.5915, 0.2712]], "relaxed_in": "r²SCAN", "starting_structure": "a guess, made by putting other elements into another crystal's structure, and relaxing or resizing it with learned potentials", "slab": {"atoms": 120, "thickness_A": 24.6, "surface_cell": {"a": 10.45, "b": 11.98, "gamma": 64.2}}}, "ground_state": {"method": "r²SCAN", "program": "dft", "energy_above_hull_meV_per_atom": 0, "magnetic_order": "none"}, "notes_on_the_results": {"notes": ["As cut, the slab has an electric field inside, from a polar cut or from charge that passes between its sides, and it wasn't relaxed. Another termination of this face needn't have one. Such a field tilts a slab's levels, and makes its energy depend on its thickness. So its figures are unreliable, and none is given as a value."], "on_the_method": {"known_error": "None applies, since it gives no value."}}, "run_times": {"this_property": ["The learned potential PET-OMat, first guess at the structure, which DFT may not use (24 atoms): 10 s on 4 vCPUs (AMD EPYC).", "The learned potential PET-OMat, screening and relaxations of candidate slabs, 5 runs (at most 128 atoms): from 54 s (1 face) to 5.5 min (13 faces) on 16 vCPUs, summing to 11 min.", "r²SCAN relaxation in a fixed cell, 8 runs (cell with vacuum): from 35 s (48 atoms, 6 k-points, 5 steps) to 1.8 min (72 atoms, 3 k-points, 10 steps) on 16 vCPUs (Intel Xeon), summing to 8.6 min.", "r²SCAN single point, 26 runs: from 17 s (48 atoms, 3 k-points, cell with vacuum) to 17 min (120 atoms, 25 k-points, cell with vacuum) on 16 vCPUs (Intel Xeon), summing to 76 min.", "r²SCAN single point, 5 runs (24 atoms): from 21 s (20 k-points) to 67 s (28 k-points) on 4 vCPUs (Intel Xeon), summing to 4.3 min.", "r²SCAN single point with band energies, 4 runs (72 atoms, 8 k-points, cell with vacuum): from 2.5 min to 3.3 min (both of those: bands at 18 k-points) on 16 vCPUs (Intel Xeon), summing to 11 min.", "r²SCAN single point with band energies, 2 runs (24 atoms, bands at 1 k-point): 28 s (16 k-points) and 45 s (36 k-points) on 4 vCPUs (Intel Xeon).", "HSE06 single point (24 atoms, 36 k-points): 45 s on 32 vCPUs (Intel Xeon).", "HSE06 single point, 4 runs (48 atoms, cell with vacuum): from 3.1 min (6 k-points) to 3.7 min (3 k-points) on 16 vCPUs (Intel Xeon), summing to 14 min.", "Together these used 33 vCPU-hours.", "These runs were for 10 cuts of its faces together."]}}